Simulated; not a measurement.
{"formula": "Cr2Se9", "space_group": "C2/c", "property": "effective masses", "method": {"name": "r²SCAN+rVV10 without spin–orbit coupling or phonons, as the bare bands' conductivity masses, averaged over each edge's carriers at 300 K", "program": "The DFT code and BoltzTraP2 26.3.1"}, "notes": ["A carrier's mass is the harmonic mean over directions.", "The distance to the next band is the least at one k-point, among the states within 0.1 eV of the edge.", "The moments are held in their order, which a real crystal may have lost at 300 K. Another order, even of nearly the same energy, can halve or double a heavy mass.", "The remaining notes are on the crystal's structure and ground state.", "Without a U, the gap in r²SCAN+rVV10 of a compound with moments on an open d shell can be several times too narrow.", "r²SCAN+rVV10 can choose the wrong magnetic order, or give one to a crystal that really has none."], "caution": "Some of these results are doubtful; see the notes after them.", "structure": {"cell": {"a": 10.744, "b": 12.004, "c": 8.559, "beta": 92.95}, "sites": [["Cr", "8f", 0.1198, 0.2328, 0.4399], ["Se", "4e", 0, 0.101, 0.25], ["Se", "8f", 0.0752, 0.1562, 0.9668], ["Se", "8f", 0.0854, 0.3373, 0.0573], ["Se", "8f", 0.189, 0.3434, 0.6776], ["Se", "8f", 0.2401, 0.4118, 0.4353]], "relaxed_in": "r²SCAN+rVV10", "starting_structure": "a guess, made by putting other elements into another crystal's structure, and relaxing or resizing it with learned potentials"}, "values": {"electron_mass_mₑ": 3.4, "electron_masses_by_direction_mₑ": {"at 7° from [10−1]": 2.0, "along b": 4.7, "at 20° from [101]": 6.2}, "electron_density_of_states_mass_mₑ": 4.4, "effective_density_of_conduction_states_at_300_K_per_cm3": 2.3e+20, "distance_to_the_next_conduction_band_of_its_spin_eV": 0.0, "hole_mass_mₑ": 3.4, "hole_masses_by_direction_mₑ": {"along c": 1.4, "along b": 7.8, "normal to the bc plane": 18}, "hole_density_of_states_mass_mₑ": 6.8, "effective_density_of_valence_states_at_300_K_per_cm3": 4.5e+20, "distance_to_the_next_valence_band_of_its_spin_eV": 0.0}, "ground_state": {"method": "r²SCAN+rVV10", "program": "dft", "energy_above_hull_meV_per_atom": 158, "magnetic_order": "antiferromagnetic"}, "notes_on_the_results": {"notes": ["The gap of these bands, 0.66 eV, is well under HSE06's, 1.17, but HSE06 can overstate the gaps of such compounds, so either may be the nearer.", "The magnetic cell is twice as large as the crystal's primitive cell. That folds the bands, so the next band can be the same one, brought from another wavevector.", "The remaining notes are on the crystal's structure and ground state.", "The crystal's relaxation moved far from the starting structure.", "Started from a learned potential's guess instead, DFT relaxes the crystal into another form, with space group C2/c and 27.73 Å³ per atom, which is 7 meV per atom lower, and which the energy above the hull doesn't count."], "on_the_method": {"known_error": "We have no test on magnets or on bands as narrow as its electrons' and holes', whose masses depend strongly on the functional, and whose real carriers often hop as small polarons."}}, "run_times": {"this_property": ["r²SCAN+rVV10 single point with band energies, 11 runs (44 atoms, 48 k-points, spin-polarised): from 63 s (bands at 20 k-points) to 14 min (bands at 160 k-points) on 16 vCPUs, summing to 75 min.", "BoltzTraP2, band interpolation and Boltzmann transport (44 atoms, 28 bands, 656 irreducible k-points): 14 s on 4 vCPUs (Intel Xeon).", "Together these used 20 vCPU-hours."]}}